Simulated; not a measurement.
{"formula": "Fr2NaI", "space_group": "P4/mmm", "property": "Bader charges", "method": {"name": "r²SCAN+rVV10, with Bader's analysis of the density", "program": "our DFT code", "known_error": "In our tests on over 100 crystals, our DFT code's and VASP's mean charges of an element differed by 0.01 e in the median, and by about 0.3 e at most, in perchlorates, where our DFT code's match a calculation with all the electrons."}, "notes": ["A Bader charge is not an oxidation state: in a salt it's usually smaller, and in an alloy it also counts how the atoms share the space.", "Our own script averages the atoms' charges, and gives any maximum of the density on a bond between two like atoms of a non-metal or metalloid to those atoms.", "Electrons between the atoms, as in an electride, count as an atom's unless the density has a maximum there.", "The values leave out spin–orbit coupling.", "The remaining notes are on the crystal's structure and ground state.", "Nearly all the compounds of Fr from which the hull is built are copies of like elements' compounds, so a missing competing phase is likelier than usual."], "structure": {"cell": {"a": 4.726, "c": 10.664}, "sites": [["Fr", "2g", 0, 0, 0.2905], ["Na", "1c", 0.5, 0.5, 0], ["I", "1d", 0.5, 0.5, 0.5]], "relaxed_in": "r²SCAN+rVV10", "starting_structure": "a guess, made by putting other elements into another crystal's structure, with its cell estimated from like compounds, by learned potentials and a fit to DFT's volumes"}, "values": {"mean_charges_e": {"Fr": 0.63, "Na": -0.4, "I": -0.86}, "mean_basin_volumes_Å3": {"Fr": 55.0, "Na": 69.6, "I": 58.5}}, "ground_state": {"method": "r²SCAN+rVV10", "program": "our DFT code", "energy_above_hull_meV_per_atom": 59, "magnetic_order": "none"}, "run_times": {"this_property": ["Our DFT code, r²SCAN+rVV10 single point with Bader charges (4 atoms, 968 k-points): 1.8 min on 4 vCPUs (Intel Xeon)."]}}